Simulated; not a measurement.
{"series": "Local modes of Al_Hf–Si_Hf in polar orthorhombic HfO₂, by charge", "what_changes": "the charge", "about": "These values are gathered from the members' own records, and the series may have further members that aren't given here. A pair of members is compared in the methods that have both. The methods disagree on it if two put it in opposite orders, each by more than any stated margin, and it's otherwise too close to tell if one is within that margin. Signs are counted likewise. A percentage is null where the mean size is within the margin. Agreement between methods doesn't show that they're right.", "quantities": [{"quantity": "the harmonic wavenumber of the highest local vibrational mode of the defect's light atoms and their neighbours, in cm⁻¹", "methods_and_checks": ["Plane-wave PAW DFT in VASP, by finite displacements, in cells of 64 to 224 sites. Each method relaxes the defect itself, on one fixed lattice. A mode counts as local only outside the host's phonon bands, so a defect with none may still vibrate faster than one whose mode lies in a gap between them. Another method's value is for the mode that is highest in r²SCAN, though it may not be that method's own highest. It's r²SCAN's value times their ratio, which may be from a smaller cell or fewer k-points. A small v is a vacancy. For modes of heavier atoms, r²SCAN passed a check against 45 measured lines in semiconductors, with none in an oxide. It found no mode for one. Its harmonic values of the rest were 2.0% off on average and 9% at worst, and its changes between defects in one host were 8% off, with the right sign in 269 of the 270 that were over 3%. HSE06 was about 2% off, and PBEsol and RPBE 3 to 4% too low."], "members": [{"member": "-3", "note": "In r²SCAN it lies 8% above the host's phonon bands. The light atom with the largest share is Si (18%), which is nearest to O at 1.68 Å and O at 1.71 Å.", "r²SCAN": 853.0, "HSE06": 863.0, "PBEsol": 806.0, "RPBE": 814.0}, {"member": "-1", "note": "In r²SCAN it lies 16% above the host's phonon bands. The light atom with the largest share is Si (36%), which is nearest to O at 1.64 Å and O at 1.66 Å.", "r²SCAN": 912.0, "HSE06": 923.0, "PBEsol": 883.0, "RPBE": 887.0}], "agreement": {"margin": 10.0, "all methods": {"on_each_member's_sign": {"agree": 2, "disagree": 0}, "on_each_pair's_order": {"agree": 1, "disagree": 0}}, "HSE06 against r²SCAN": {"on_each_member's_sign": {"agree": 2, "disagree": 0}, "on_each_pair's_order": {"agree": 1, "disagree": 0}, "mean_difference": 10.5, "mean_absolute_difference_as_percent_of_the_mean_size": 1.2, "mean_absolute_difference_in_changes_between_members_as_percent_of_their_mean_size": 1.7}, "PBEsol against r²SCAN": {"on_each_member's_sign": {"agree": 2, "disagree": 0}, "on_each_pair's_order": {"agree": 1, "disagree": 0}, "mean_difference": -38.0, "mean_absolute_difference_as_percent_of_the_mean_size": 4.3, "mean_absolute_difference_in_changes_between_members_as_percent_of_their_mean_size": 30.5}, "RPBE against r²SCAN": {"on_each_member's_sign": {"agree": 2, "disagree": 0}, "on_each_pair's_order": {"agree": 1, "disagree": 0}, "mean_difference": -32.0, "mean_absolute_difference_as_percent_of_the_mean_size": 3.6, "mean_absolute_difference_in_changes_between_members_as_percent_of_their_mean_size": 23.7}}}]}